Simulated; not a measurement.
{"material": "amorphous Y₄₄Si₃₆Al₁₄Ti₆ oxynitride with 16% N", "family": "silicate, aluminate and oxynitride glasses", "design": {"Al": 14, "Mg": 0, "Sr": 0, "La": 0, "Y": 44, "Sc": 0, "Ta": 0, "Ti": 6, "nitrogen": 16}, "nominal_atomic_percent": {"Y": 17.03, "Si": 13.94, "Al": 5.42, "Ti": 2.32, "O": 51.48, "N": 9.81}, "method": "One small cell of this glass, which a learned potential quenched from the melt. r²SCAN in the DFT code relaxed the atoms without spin, in a cell whose volume the potential had set, and HSE06 was run on the result. A gap lies between a cell's highest filled and lowest empty levels at Γ, so tail and defect states count. The formation energy is from the elements' crystals and O₂ and N₂ molecules, with no correction. The quench is many orders of magnitude faster than any real melt's, and the glass has no hydrogen or pores, so a deposited film may be denser or lighter. This composition may crystallise, unmix or lose nitrogen when it is really melted.", "check_against_measurements": "None of these values has been checked against measurements.", "atoms_in_the_cell": {"Al": 4, "N": 8, "O": 41, "Si": 11, "Ti": 2, "Y": 14}, "shows_crystalline_order": false, "formation_energy_ev_per_atom": -3.055, "r2scan_gap_ev": 3.054, "hse06_gap_ev": 4.215, "relaxation": {"converged": true, "steps": 9, "energy_change_ev": -0.121, "largest_force_left_ev_per_angstrom": 0.015}, "structure_from_the_learned_potential": {"cubic_cell_side_angstrom": 10.171, "positions_angstrom": {"Al": [[7.002, 9.319, 2.514], [9.025, 10.003, 4.079], [9.979, 5.671, 3.274], [10.103, 7.55, 8.216]], "N": [[6.76, 10.107, 9.553], [9.295, 9.137, 8.732], [5.003, 3.731, 6.015], [6.794, 8.076, 7.663], [3.451, 10.085, 9.322], [7.861, 4.367, 5.993], [9.759, 9.022, 5.484], [2.093, 7.978, 4.48]], "O": [[7.913, 7.534, 0.123], [2.512, 3.577, 6.706], [8.261, 1.28, 5.013], [9.566, 3.923, 3.419], [1.309, 1.377, 7.889], [4.998, 7.655, 9.425], [3.547, 1.545, 5.31], [8.722, 6.558, 2.443], [3.744, 6.745, 2.904], [2.221, 8.77, 1.926], [4.353, 3.949, 1.796], [10.065, 6.426, 4.87], [1.075, 0.833, 0.285], [3.254, 1.547, 2.42], [5.84, 0.843, 6.983], [1.245, 7.554, 6.988], [6.707, 3.341, 3.964], [8.247, 2.044, 8.297], [9.214, 5.165, 0.217], [2.902, 2.659, 9.36], [7.238, 9.125, 4.294], [6.17, 0.794, 2.416], [8.177, 2.081, 0.726], [3.377, 5.582, 9.649], [6.805, 5.242, 1.249], [9.024, 6.386, 7.561], [6.314, 5.383, 8.616], [5.795, 8.278, 1.809], [0.535, 3.972, 8.462], [1.203, 6.29, 2.332], [6.153, 6.038, 4.837], [0.321, 0.859, 3.503], [1.01, 7.284, 9.623], [4.065, 8.922, 6.865], [1.656, 3.549, 1.707], [8.763, 9.589, 2.266], [4.386, 9.525, 3.952], [0.007, 2.71, 6.202], [6.014, 2.639, 9.649], [4.455, 6.426, 7.179], [2.919, 3.695, 4.027]], "Si": [[8.15, 6.128, 0.994], [3.074, 3.187, 2.452], [6.308, 4.421, 5.214], [1.143, 2.972, 7.363], [5.717, 6.836, 8.159], [7.288, 1.583, 9.547], [0.727, 7.77, 5.426], [2.276, 1.164, 9.328], [3.541, 3.159, 5.45], [2.275, 7.414, 2.889], [7.667, 8.706, 9.062]], "Ti": [[8.731, 3.144, 4.938], [5.151, 9.831, 8.087]], "Y": [[10.129, 2.138, 1.815], [0.163, 8.976, 0.754], [4.895, 6.283, 1.117], [1.369, 5.053, 0.083], [4.369, 9.915, 1.41], [8.403, 4.416, 8.276], [5.801, 0.878, 4.812], [6.363, 3.045, 1.772], [4.465, 3.938, 8.393], [2.967, 7.696, 8.458], [9.392, 0.582, 7.078], [2.356, 0.167, 4.095], [4.421, 7.592, 5.025], [7.986, 7.118, 5.715]]}}, "structure_relaxed_by_dft": {"cubic_cell_side_angstrom": 10.171, "positions_angstrom": {"Al": [[6.997, 9.317, 2.519], [9.037, 10.018, 4.072], [9.973, 5.685, 3.283], [10.092, 7.54, 8.211]], "N": [[6.745, 10.098, 9.563], [9.295, 9.131, 8.731], [4.989, 3.769, 6.048], [6.763, 8.096, 7.679], [3.457, 10.083, 9.29], [7.851, 4.341, 5.999], [9.755, 9.045, 5.495], [2.082, 7.989, 4.461]], "O": [[7.922, 7.512, 0.109], [2.505, 3.565, 6.702], [8.239, 1.287, 5.004], [9.542, 3.94, 3.418], [1.293, 1.375, 7.878], [4.976, 7.633, 9.455], [3.57, 1.564, 5.305], [8.74, 6.581, 2.425], [3.746, 6.7, 2.925], [2.273, 8.719, 1.878], [4.359, 3.944, 1.777], [10.042, 6.456, 4.873], [1.08, 0.831, 0.277], [3.26, 1.551, 2.412], [5.82, 0.857, 7.007], [1.239, 7.566, 6.987], [6.675, 3.343, 3.984], [8.239, 2.047, 8.317], [9.2, 5.148, 0.203], [2.88, 2.667, 9.365], [7.256, 9.118, 4.296], [6.171, 0.798, 2.424], [8.176, 2.058, 0.75], [3.355, 5.581, 9.659], [6.816, 5.242, 1.28], [8.986, 6.41, 7.547], [6.326, 5.391, 8.643], [5.793, 8.285, 1.805], [0.524, 3.979, 8.429], [1.198, 6.292, 2.334], [6.167, 6.046, 4.86], [0.332, 0.861, 3.49], [0.988, 7.264, 9.617], [4.094, 8.9, 6.852], [1.666, 3.546, 1.704], [8.762, 9.592, 2.258], [4.413, 9.508, 3.97], [0.009, 2.695, 6.18], [6.002, 2.608, 9.676], [4.458, 6.415, 7.204], [2.952, 3.707, 4.014]], "Si": [[8.155, 6.122, 0.991], [3.087, 3.186, 2.443], [6.3, 4.427, 5.227], [1.134, 2.962, 7.343], [5.707, 6.838, 8.186], [7.29, 1.568, 9.567], [0.725, 7.791, 5.427], [2.287, 1.156, 9.312], [3.547, 3.175, 5.45], [2.293, 7.396, 2.881], [7.662, 8.715, 9.079]], "Ti": [[8.733, 3.146, 4.941], [5.171, 9.812, 8.052]], "Y": [[10.142, 2.124, 1.815], [0.174, 8.97, 0.747], [4.915, 6.284, 1.136], [1.365, 5.036, 0.073], [4.403, 9.925, 1.355], [8.405, 4.434, 8.266], [5.805, 0.879, 4.805], [6.378, 3.033, 1.784], [4.469, 3.939, 8.411], [2.977, 7.697, 8.461], [9.363, 0.587, 7.082], [2.406, 0.19, 4.089], [4.396, 7.569, 5.036], [7.97, 7.195, 5.702]]}}, "run_times": ["a learned potential's quench at 7 K/ps in LAMMPS, 4 melts to a run, 4 runs (398 to 400 atoms): 3,611 to 6,013 s each on 4 vCPUs (AMD EPYC).", "a learned potential's quench of 6 small cells in LAMMPS (80 atoms): 284 s on 4 vCPUs (AMD EPYC).", "r²SCAN relaxation, 6 runs (80 to 83 atoms): 37 to 61 s each on 16 vCPUs (AMD EPYC, Intel Xeon).", "r²SCAN single point, 6 runs (80 to 83 atoms): 6 to 15 s each on 16 vCPUs (AMD EPYC, Intel Xeon).", "HSE06 single point, 6 runs (80 to 83 atoms): 16 to 24 s each on 16 vCPUs (AMD EPYC, Intel Xeon)."]}